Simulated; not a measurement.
{"material": "Pm-3m NbIr₃(100) on Fm-3m AgBr(100)", "family": "metals on semiconductors and insulators", "design": {"substrate": "AgBr", "film": "NbIr3", "fit": 1}, "method": "One abrupt interface between two stoichiometric slabs in vacuum, at 0 K, with the film strained to the substrate. Each crystal was relaxed beforehand in r²SCAN+rVV10 in VASP. The learned potential PET-MAD ranked its faces and endings, and with D3 chose the arrangement, and but for a ferromagnet set the film's thinning and inner displacements and each slab's far face, which DFT holds as they are. r²SCAN+rVV10 in our DFT code (PAW, 480 eV, dipole correction) relaxed up to 6 Å on each side of the interface, and the same atoms of each slab alone, for up to three pairs of endings. The values are those of the pair with the highest work of separation less what its two cuts cost in the potential. Band edges are those of the unstrained bulk crystals in HSE06, plus any spin–orbit shift from r²SCAN in VASP, lined up by the atoms' potentials in each slab's middle, and followed to the interface along any field there.", "check_against_measurements": {"summary": "The barriers were compared with published measurements on 249 pairs, whatever face was measured and with a pair's two barriers related by its measured gap, and were 0.45 eV off for electrons and 0.53 for holes (root mean square), with the largest misses on wide gaps. Their differences between two substrates under one metal beat predicting none, though for electrons only narrowly without the gaps of over 5 eV, but those between two metals on one substrate didn't: they were 0.44 eV off against 0.38, though 70% of those measured at 0.2 eV or more had the right sign. The works were compared with those of 62 pairs, mostly from liquid drops on ceramics or glass and then raised by 28% (the median by which the solid metals' calculated surface energies exceed their liquids' measured surface tensions), and were 0.76 J/m² too high on average, most of all on nitrides, SiC and diamond, and their differences were worse than predicting none (1.04 against 0.54 J/m²). The dipole is unchecked. Where two metals' barriers were calculated to differ by 0.65 eV or more, the measured difference was typically a third of that, so a ranking of metals is the calculation's, and may not hold in real contacts. The 25 electron barriers that were calculated at 0.6 eV or less, with 1.5 eV or more for holes, were 0.5 eV too low on average. About a fifth of the library was added after this comparison: most of its magnets, ordered alloys and semimetals, every crystal of over 24 atoms, and those with Pr, Nd or a noble gas. Eleven electron barriers with those metals, seven of them Cr's, were then 0.77 eV off, or 0.43 without Cr on BN, which was 2.2 eV too low. Three more were stopped unfinished.", "properties": {"electron barrier": {"bar": "missed, with an error in a change of substrate of 0.63 eV, against a bar of 0.40 and 1.31 for predicting no change", "least_change_taken_as_resolved": "0.65 eV"}, "hole barrier": {"bar": "missed, with an error in a change of substrate of 0.80 eV, against a bar of 0.40 and 1.71 for predicting no change", "least_change_taken_as_resolved": "0.8 eV"}}, "failed": {"a barrier's change between two metals on one substrate": "an error of 0.44 eV, against a bar of 0.40 and 0.38 for predicting no change", "work of separation": "an error in a change of 1.04 J/m², against a bar of 0.45 and 0.54 for predicting no change"}}, "known_limit": "Against measurements of liquid metals on crystals with a gap, this method's works of separation did worse than predicting no change. They are those of ideal, clean faces, and can be many times the measured ones, above all on diamond, SiC and nitrides. Where a line on other endings gives only their values, their warnings weren't printed. Such an ending may have a field, charge in its bands, next to no gap or rearranged atoms, as about half of those in a test of junctions did. Our DFT code often warns that a k-mesh, which is shifted off Γ, lacks the crystal's symmetry. For 107 bulk crystals with that warning, the HSE06 gaps were within 0.1 eV of VASP's. Its effect on the slabs is untested.", "warnings": ["Nothing tests whether the two crystals would react, or whether this interface could be grown. Other faces, endings or oxygen contents can give very different values."], "substrate": {"formula": "AgBr", "space_group": "Fm-3m", "lattice_lengths_A": [5.74, 5.74, 5.74], "face": "(100)", "cells_in_the_ending": 1, "outer_planes_before_relaxing": "AgBr, AgBr at 2.9 Å", "hse06_gap_eV": 1.94, "spin_orbit_coupling_included": true, "bare_ionisation_energy_eV": 6.05, "bare_electron_affinity_eV": 4.1}, "film": {"formula": "NbIr3", "space_group": "Pm-3m", "lattice_lengths_A": [3.888, 3.888, 3.888], "face": "(100)", "cells_in_the_ending": 1, "outer_planes_before_relaxing": "NbIr, Ir₂ at 1.9 Å", "bare_work_function_eV": 4.92}, "fit": "1 cell of NbIr₃(100) on 1 of AgBr(100), with [001] along [011], in 16.5 Å² and 28 atoms; the film is strained by +4.4% and +4.4% in the plane and −2.8% along its normal", "values": {"electron_barrier_eV": 1.03, "hole_barrier_eV": 0.91, "work_of_separation_J_per_m2": 1.81, "shortest_distance_across_A": 2.72, "interface_dipole_eV": -0.21}, "standard_errors": {"electron_barrier_eV": 0.2, "hole_barrier_eV": 0.2, "interface_dipole_eV": 0.11, "shortest_distance_across_A": 0.06}, "definitions": {"electron_barrier_eV": "The substrate's conduction edge less the Fermi level.", "hole_barrier_eV": "The Fermi level less the substrate's valence edge.", "work_of_separation_J_per_m2": "The energy to part the interface into two relaxed slabs, with the film still strained.", "shortest_distance_across_A": "The shortest distance between an atom of the substrate and one of the film.", "interface_dipole_eV": "How far joining raises the film's levels against the substrate's, from where a common vacuum level puts them.", "standard_errors": "Rough allowances for tied endings, a field in a slab or charge in r²SCAN's bands. They aren't statistical, and leave out the method's own error."}, "search": ["the learned potential PET-MAD, with D3's dispersion, relaxed 32 placings of 2 pairs of endings, and has a work of separation of 1.91 J/m² for this one", "AgBr ends, before relaxing and in one cell of its face, in AgBr, AgBr at 2.9 Å", "NbIr₃ ends, before relaxing and in one cell of its face, in NbIr, Ir₂ at 1.9 Å"], "other_endings": ["in the same DFT with NbIr₃ ending in Ir₂, NbIr at 1.9 Å, which ranks 0.02 J/m² behind: electron barrier 1.44 eV, hole barrier 0.50 eV, dipole −0.43 eV and work of separation 1.81 J/m²", "another pair of endings ties with the first, in this ranking or in the potential's alone, so its values could have come first"], "bonding": "shortest distance across 2.72 Å (Ir–Ag, the film's atom first); contacts within 1.17 times their covalent radii and 0.7 Å of both atoms' shortest: Ir–Ag 12.1 per nm² at 2.72–3.08 Å, Nb–Ag 12.1 per nm² at 2.88 Å, Nb–Br 6.1 per nm² at 3.15 Å", "structure": {"cell_A": [[4.059, 0.0, 0.0], [0.0, 4.059, 0.0], [0.0, 0.0, 46.08]], "symbols": "Ag Br Ag Br Ag Br Ag Br Ag Br Ag Br Ag Br Ag Br Ir Ir Nb Ir Ir Ir Nb Ir Ir Ir Nb Ir", "substrate_atoms": 16, "positions_from_the_learned_potential_A": [[2.03, 2.05, 7.24], [4.05, 0.02, 6.95], [0.01, 0.01, 9.8], [2.04, 2.04, 10.02], [2.03, 2.03, 12.84], [0.0, 0.0, 12.84], [0.0, 0.0, 15.71], [2.03, 2.03, 15.71], [2.03, 2.03, 18.58], [0.0, 0.0, 18.58], [0.0, 0.0, 21.45], [2.03, 2.03, 21.45], [2.06, 1.72, 24.2], [0.03, 3.81, 24.43], [0.03, 3.89, 27.3], [2.06, 1.83, 27.13], [0.07, 1.6, 39.13], [2.1, 3.63, 39.13], [2.1, 1.61, 37.47], [0.07, 3.63, 37.4], [0.07, 1.6, 35.46], [2.1, 3.63, 35.46], [2.1, 1.6, 33.67], [0.07, 3.63, 33.6], [0.07, 1.6, 31.67], [2.1, 3.62, 31.67], [2.1, 1.62, 29.84], [0.07, 3.63, 29.97]], "relaxed_positions_A": [[2.03, 2.05, 7.24], [4.05, 0.02, 6.95], [0.01, 0.01, 9.8], [2.04, 2.04, 10.02], [2.03, 2.03, 12.84], [0.0, 0.0, 12.84], [0.0, 0.0, 15.71], [2.03, 2.03, 15.71], [2.03, 2.03, 18.58], [0.0, 0.0, 18.58], [0.0, 0.0, 21.45], [2.03, 2.03, 21.45], [2.05, 2.2, 24.24], [0.02, 4.25, 24.34], [0.04, 4.93, 27.88], [2.07, 2.44, 27.03], [0.04, 1.12, 39.11], [2.07, 3.16, 39.11], [2.07, 1.13, 37.45], [0.04, 3.15, 37.38], [0.04, 1.13, 35.43], [2.07, 3.15, 35.43], [2.07, 1.12, 33.66], [0.04, 3.16, 33.62], [0.04, 1.12, 31.7], [2.07, 3.14, 31.65], [2.07, 1.16, 29.91], [0.04, 3.15, 29.95]], "largest_force_eV_per_A": 0.024}, "run_times": ["structure search with the learned potential PET-MAD and D3 (28 atoms): 78 s on 16 vCPUs (AMD EPYC).", "r²SCAN+rVV10 potentials and edges of a bulk crystal in our DFT code (2 atoms): 5 s on 16 vCPUs (AMD EPYC).", "HSE06 band edges of a bulk crystal in our DFT code (2 atoms): 5 s on 16 vCPUs (AMD EPYC).", "r²SCAN+rVV10 relaxation of a slab in our DFT code, 5 runs (12 to 28 atoms): 22 to 190 s each on 16 vCPUs (AMD EPYC).", "r²SCAN+rVV10 single point of a slab in our DFT code, 5 runs (12 to 28 atoms): 9 to 72 s each on 16 vCPUs (AMD EPYC, Intel Xeon)."]}